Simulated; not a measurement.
{"formula": "Sc12Ni6P", "space_group": "Im-3", "property": "Bader charges", "method": {"name": "r²SCAN, with Bader's analysis of the density", "program": "our DFT code", "known_error": "In our tests on over 100 crystals, our DFT code's and VASP's mean charges of an element differed by 0.01 e in the median, and by about 0.3 e at most, in perchlorates, where our DFT code's match a calculation with all the electrons."}, "notes": ["A Bader charge is not an oxidation state: in a salt it's usually smaller, and in an alloy it also counts how the atoms share the space.", "Our own script averages the atoms' charges, and gives any maximum of the density on a bond between two like atoms of a non-metal or metalloid to those atoms.", "Electrons between the atoms, as in an electride, count as an atom's unless the density has a maximum there."], "values": {"mean_charges_e": {"Sc": 1.25, "Ni": -1.97, "P": -2.17}, "mean_basin_volumes_Å3": {"Sc": 13.9, "Ni": 23.9, "P": 34.2}, "electrons_outside_the_atoms_per_formula_unit": 1.0}, "structure": {"cell": {"a": 8.913}, "sites": [["Sc", "24g", 0, 0.1872, 0.2975], ["Ni", "12e", 0.1339, 0, 0.5], ["P", "2a", 0, 0, 0]], "relaxed_in": "r²SCAN", "starting_structure": "a guess, made by putting other elements into a known structure and scaling its cell"}, "ground_state": {"method": "r²SCAN", "program": "our DFT code", "energy_above_hull_meV_per_atom": 70, "magnetic_order": "none"}, "notes_on_the_results": {"notes": ["The density has maxima away from the nuclei, whose 1.00 electrons per formula unit belong to no atom.", "The basins leave out 3% of the cell, where the density is under 0.001 electrons per bohr³ or belongs to no atom."]}, "run_times": {"this_property": ["Our DFT code, r²SCAN single point with Bader charges (19 atoms, 256 k-points): 34 s on 4 vCPUs (AMD EPYC)."]}}